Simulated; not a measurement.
{"property": "how strain changes a point defect's energies", "host": "3C-SiC", "formula": "SiC", "defect": "W on a site of Si", "symbol": "W_Si", "method": "Plane-wave PAW DFT, in a supercell of 256 sites with one k-point away from Γ, Gaussian smearing of 0.01 eV and no symmetry, at 0 K and without vibrations, dispersion or spin–orbit coupling. Each charge starts from its own lowest site, structure and spin, which a search of many sites, rebonded shapes and random moves had found in r²SCAN and HSE06, without strain. HSE06 relaxed the atoms to 0.005 eV/Å without strain, and to 0.01 at each strain of the series. DD-r²SCAN and r²SCAN each moved the atoms again, without strain. Each method has its own lattice and elastic constants, and its cutoff's middle is 390 eV in HSE06, 450 eV in DD-r²SCAN and 450 eV in r²SCAN. DD-r²SCAN is a dielectric-dependent global hybrid on r²SCAN, whose 15.3% of exact exchange is the inverse of r²SCAN's optical permittivity. G₀W₀ gives only the slope of the host's gap, on r²SCAN's orbitals and lattice and among 6×6×6 k-points. Each relaxed cell was searched for lower electronic states, with an open shell's net spin held. A strained one starts from the unstrained structure and magnetic order, so another form may come lower under strain. Dipoles come from the stress less the perfect supercell's, averaged over the defect's own symmetry. Charged formation energies have Kumagai and Oba's correction, with r²SCAN's static permittivity and its slope in the strain. Their dipoles take the band edge's own slope, in place of the program's estimated offset.", "known_error": "Against measurements, and as a share of their mean size, HSE06 missed the volumes of 12 dopants in Si, Ge, GaAs and diamond by 20% on average, the pressure shifts of 16 levels in Si, Ge, GaAs and InP by 19%, and the traceless dipoles of 6 defects in Si and diamond by 26%, with every clear sign right. Most of those levels' shifts are largely the band's own. No other host was checked, and so no oxide or nitride.", "definitions": "Strain and stress are positive in tension. The conventional cell's a lies along x and its b in the plane of x and y, and tensors are listed as xx, yy, zz, yz, xz and xy. The elastic dipole is minus the formation energy's slope in the strain, with the atoms' chemical potentials fixed. The relaxation volume is that energy's slope in the pressure, where 1 Å³ is 6.24 meV/GPa. It's the crystal's change of volume at a fixed number of sites. An atom's listed neighbours are only its nearest, and may leave out bonds that are over about a tenth longer. A charged defect's values depend on where its electrons go, and have the Fermi level tied to the valence band's top unless they name the conduction band. Where a strain splits either edge, dipoles and slopes take its mean, while the series takes the highest valence state and the lowest conduction one. Under biaxial strain the crystal is a film on the named plane with a free face, and under uniaxial stress a bar along the named direction with free sides, both by linear elasticity. Slopes are for the printed orientation under each equivalent plane or direction. The series takes at each sign the one that lowers the energy most, as if the defect could turn. Each charge is oriented and turned by itself, so the difference of two charges' printed slopes needn't be a level's.", "notes": [], "host_crystal": {"space_group": "F-43m", "a_b_c_Å": {"HSE06": [4.349, 4.349, 4.349], "DD-r²SCAN": [4.344, 4.344, 4.344], "r²SCAN": [4.357, 4.357, 4.357]}, "volume_per_atom_Å3": {"HSE06": 10.28, "DD-r²SCAN": 10.25, "r²SCAN": 10.34}, "bulk_modulus_GPa": {"HSE06": 232, "DD-r²SCAN": 235, "r²SCAN": 226}, "elastic_constants_in_HSE06_GPa": {"C11": 416, "C12": 140, "C44": 259}, "band_gap_eV": {"HSE06": 2.22, "DD-r²SCAN": 2.6, "r²SCAN": 1.72}, "gap_under_pressure_meV_per_GPa": {"HSE06": -2.6, "DD-r²SCAN": -1.9, "r²SCAN": -2.8, "G₀W₀": -0.7}, "dipole_to_add_per_unit_charge_for_the_conduction_band_in_HSE06_eV": [-0.6, -0.6, -0.6, 0.0, 0.0, 0.0]}, "states": [{"charge": 2, "net_spin_μB": 0, "structure_in_HSE06": {"point_group_within_0.04_Å": "-43m", "in_words": "One W has 4 C at 1.95 Å, and lies on a site of Si, which in the perfect crystal has 4 neighbours at a mean 1.88 Å.", "nearest_atoms_Å": ["W 0.00 0.00 0.00", "C -1.12 1.12 -1.12", "C -1.12 -1.12 1.12", "C 1.12 1.12 1.12", "C 1.12 -1.12 -1.12"]}, "Bader_charges_and_volumes_in_HSE06": "W +2.02 e and 11.9 Å³; the perfect host's C -2.86 e and 16.3 Å³; the perfect host's Si +2.86 e and 4.3 Å³", "elastic_dipole_eV": {"HSE06": [8.0, 8.0, 8.0, 0.0, 0.0, 0.0], "DD-r²SCAN": [8.1, 8.1, 8.1, 0.0, 0.0, 0.0], "r²SCAN": [8.2, 8.2, 8.2, 0.0, 0.0, 0.0]}, "relaxation_volume_Å3": {"HSE06": 5.5, "DD-r²SCAN": 5.5, "r²SCAN": 5.8}, "relaxation_volume_with_the_Fermi_level_at_the_conduction_band_Å3": {"HSE06": 4.7, "DD-r²SCAN": 4.9, "r²SCAN": 4.9}, "slopes_of_the_formation_energy": {"meV_per_%_of_biaxial_strain": {"(0 0 1), (0 1 0), (1 0 0)": {"HSE06": -106, "DD-r²SCAN": -109, "r²SCAN": -111}}, "meV_per_%_of_strain_under_uniaxial_stress": {"[1 1 0], [1 -1 0], [1 0 -1], [0 1 1], [0 1 -1], [1 0 1]": {"HSE06": -56, "DD-r²SCAN": -58, "r²SCAN": -59}}}}, {"charge": 1, "net_spin_μB": 1, "structure_in_HSE06": {"point_group_within_0.04_Å": "-42m", "in_words": "One W has 4 C at 1.99 Å, and lies on a site of Si, which in the perfect crystal has 4 neighbours at a mean 1.88 Å. The largest moments, in μB, are 0.68 on W.", "nearest_atoms_Å": ["W 0.00 0.00 0.00", "C 1.17 1.14 1.14", "C 1.17 -1.14 -1.14", "C -1.17 1.14 -1.14", "C -1.17 -1.14 1.14"]}, "Bader_charges_and_volumes_in_HSE06": "W +1.83 e and 12.6 Å³", "elastic_dipole_eV": {"HSE06": [11.8, 8.2, 8.2, 0.0, 0.0, 0.0], "DD-r²SCAN": [12.0, 8.5, 8.5, 0.0, 0.0, 0.0], "r²SCAN": [11.7, 8.3, 8.3, 0.0, 0.0, 0.0]}, "relaxation_volume_Å3": {"HSE06": 6.5, "DD-r²SCAN": 6.6, "r²SCAN": 6.7}, "relaxation_volume_with_the_Fermi_level_at_the_conduction_band_Å3": {"HSE06": 6.1, "DD-r²SCAN": 6.3, "r²SCAN": 6.2}, "slopes_of_the_formation_energy": {"meV_per_%_of_biaxial_strain": {"(0 0 1), (0 1 0)": {"HSE06": -145, "DD-r²SCAN": -149, "r²SCAN": -146}, "(1 0 0)": {"HSE06": -85, "DD-r²SCAN": -91, "r²SCAN": -90}}, "meV_per_%_of_strain_under_uniaxial_stress": {"[1 1 0], [1 -1 0], [1 0 -1], [1 0 1]": {"HSE06": -77, "DD-r²SCAN": -79, "r²SCAN": -78}, "[0 1 1], [0 1 -1]": {"HSE06": -45, "DD-r²SCAN": -48, "r²SCAN": -48}}}}, {"charge": 0, "net_spin_μB": 2, "structure_in_HSE06": {"point_group_within_0.04_Å": "-43m", "in_words": "One W has 4 C at 2.02 Å, and lies on a site of Si, which in the perfect crystal has 4 neighbours at a mean 1.88 Å. The largest moments, in μB, are 1.36 on W.", "nearest_atoms_Å": ["W 0.00 0.00 0.00", "C 1.17 1.17 1.17", "C 1.17 -1.17 -1.17", "C -1.17 1.17 -1.17", "C -1.17 -1.17 1.17"]}, "Bader_charges_and_volumes_in_HSE06": "W +1.62 e and 13.4 Å³", "elastic_dipole_eV": {"HSE06": [11.5, 11.5, 11.5, 0.0, 0.0, 0.0], "DD-r²SCAN": [11.9, 11.9, 11.9, 0.0, 0.0, 0.0], "r²SCAN": [11.3, 11.3, 11.3, 0.0, 0.0, 0.0]}, "relaxation_volume_Å3": {"HSE06": 8.0, "DD-r²SCAN": 8.1, "r²SCAN": 8.0}, "slopes_of_the_formation_energy": {"meV_per_%_of_biaxial_strain": {"(0 0 1), (0 1 0), (1 0 0)": {"HSE06": -153, "DD-r²SCAN": -160, "r²SCAN": -153}}, "meV_per_%_of_strain_under_uniaxial_stress": {"[1 1 0], [1 -1 0], [1 0 -1], [0 1 1], [0 1 -1], [1 0 1]": {"HSE06": -81, "DD-r²SCAN": -85, "r²SCAN": -81}}}}], "levels": [{"transition": "(+2/+1)", "above_the_valence_band_eV": {"HSE06": 1.1, "DD-r²SCAN": 1.21, "r²SCAN": 0.8}, "growth_of_its_distance_from_the_valence_band_meV_per_GPa": {"HSE06": 6, "DD-r²SCAN": 6, "r²SCAN": 5}, "growth_of_its_distance_from_the_conduction_band_meV_per_GPa": {"HSE06": -9, "DD-r²SCAN": -8, "r²SCAN": -8}}, {"transition": "(+1/0)", "above_the_valence_band_eV": {"HSE06": 1.76, "DD-r²SCAN": 1.83, "r²SCAN": 1.36}, "growth_of_its_distance_from_the_valence_band_meV_per_GPa": {"HSE06": 9, "DD-r²SCAN": 10, "r²SCAN": 8}, "growth_of_its_distance_from_the_conduction_band_meV_per_GPa": {"HSE06": -12, "DD-r²SCAN": -11, "r²SCAN": -11}}], "agreement_of_the_methods": "Each of the defect's volumes and slopes has 3 methods. Of the 17 that aren't close to zero, they agree on every sign, and their range is a median 5% of the largest size. They agree on the order of the charges' volumes.", "series_in_HSE06": {"hydrostatic_pressure": {"volume_change_%": [-1.5, 0.0, 1.5], "pressure_GPa": [3.59, 0.0, -3.38], "band_gap_eV": [2.214, 2.224, 2.232], "charge_+2": {"change_in_formation_energy_meV": [123, 0, -118], "the_same_at_the_conduction_band_meV": [104, 0, -101], "mean_distance_from_W_to_its_4_nearest_C_Å": [1.94, 1.946, 1.952]}, "charge_+1": {"change_in_formation_energy_meV": [144, 0, -138], "the_same_at_the_conduction_band_meV": [134, 0, -130], "mean_distance_from_W_to_its_4_nearest_C_Å": [1.978, 1.985, 1.992]}, "charge_0": {"change_in_formation_energy_meV": [176, 0, -170], "mean_distance_from_W_to_its_4_nearest_C_Å": [2.017, 2.025, 2.032]}, "(+2/+1)_above_the_valence_band_eV": [1.119, 1.098, 1.078], "(+1/0)_above_the_valence_band_eV": [1.794, 1.762, 1.73]}, "biaxial_strain_on_(0 0 1)_unless_another_is_named": {"strain_%": [-2.0, -1.0, 0.0, 1.0, 2.0], "stress_GPa": [-9.89, -4.78, 0.0, 4.47, 8.65], "volume_change_per_unit_strain": 1.33, "band_gap_eV": [2.02, 2.123, 2.224, 2.052, 1.89], "rise_of_the_valence_top_beyond_its_mean_slope_meV": [89, 42, 0, 77, 153], "what_spin–orbit_coupling_would_add_to_that_rise_meV": [-1, -1, 0, -5, -6], "charge_+2": {"change_in_formation_energy_meV": [371, 186, 0, 44, 77], "the_same_at_the_conduction_band_meV": [-36, -16, 0, -299, -590], "mean_distance_from_W_to_its_4_nearest_C_Å": [1.936, 1.941, 1.946, 1.952, 1.957]}, "charge_+1": {"plane": ["(1 0 0)", "(1 0 0)", null, "(0 0 1)", "(0 0 1)"], "change_in_formation_energy_meV": [243, 123, 0, -84, -177], "the_same_at_the_conduction_band_meV": [39, 22, 0, -256, -511], "mean_distance_from_W_to_its_4_nearest_C_Å": [1.974, 1.979, 1.985, 1.991, 1.997]}, "charge_0": {"change_in_formation_energy_meV": [294, 151, 0, -155, -314], "mean_distance_from_W_to_its_4_nearest_C_Å": [2.012, 2.018, 2.025, 2.032, 2.039]}, "(+2/+1)_above_the_valence_band_eV": [0.97, 1.036, 1.098, 0.97, 0.844], "(+1/0)_above_the_valence_band_eV": [1.814, 1.79, 1.762, 1.691, 1.625]}, "uniaxial_stress_along_[1 1 0]_unless_another_is_named": {"strain_%": [-1.0, 0.0, 1.0], "stress_GPa": [-5.02, 0.0, 4.76], "volume_change_per_unit_strain": 0.7, "band_gap_eV": [2.122, 2.224, 2.128], "rise_of_the_valence_top_beyond_its_mean_slope_meV": [70, 0, 40], "what_spin–orbit_coupling_would_add_to_that_rise_meV": [-6, 0, -4], "charge_+2": {"change_in_formation_energy_meV": [191, 0, 21], "the_same_at_the_conduction_band_meV": [-12, 0, -171], "mean_distance_from_W_to_its_4_nearest_C_Å": [1.944, 1.946, 1.949]}, "charge_+1": {"direction": ["[0 1 1]", null, "[1 1 0]"], "change_in_formation_energy_meV": [110, 0, -44], "the_same_at_the_conduction_band_meV": [9, 0, -140], "mean_distance_from_W_to_its_4_nearest_C_Å": [1.982, 1.985, 1.988]}, "charge_0": {"change_in_formation_energy_meV": [78, 0, -84], "mean_distance_from_W_to_its_4_nearest_C_Å": [2.022, 2.025, 2.029]}, "(+2/+1)_above_the_valence_band_eV": [1.017, 1.098, 1.033], "(+1/0)_above_the_valence_band_eV": [1.73, 1.762, 1.723]}}, "run_times": ["HSE06 relaxation and search for lower states of the perfect supercell, in the DFT code (256 atoms): 32 s on one H200.", "HSE06 relaxation and search for lower states, in the DFT code, 3 runs (256 atoms): 1,539 to 4,417 s each on 16 vCPUs (AMD EPYC 9755).", "HSE06 relaxations and searches for lower states under strain of the perfect supercell, in the DFT code, 4 runs (256 atoms): 44 to 83 s each on one H200.", "HSE06 relaxations and searches for lower states under strain of the perfect supercell, in the DFT code (256 atoms): 48 s on one H100.", "HSE06 relaxations and searches for lower states under strain, in the DFT code, 3 runs (256 atoms): 8,395 to 11,441 s each on 16 vCPUs (AMD EPYC, Intel Xeon).", "DD-r²SCAN relaxation and search for lower states of the perfect supercell, in the DFT code (256 atoms): 35 s on one H200.", "DD-r²SCAN relaxation and search for lower states, in the DFT code, 3 runs (256 atoms): 735 to 4,253 s each on 16 vCPUs (AMD EPYC, Intel Xeon).", "r²SCAN relaxation and search for lower states of the perfect supercell, in the DFT code (256 atoms): 128 s on 8 vCPUs (AMD EPYC).", "r²SCAN relaxation and search for lower states, in the DFT code, 3 runs (256 atoms): 326 to 730 s each on 8 vCPUs (Intel Xeon)."]}